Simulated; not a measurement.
{"formula": "Rb3CmV2O8", "space_group": "P-3m1", "property": "orbital make-up of the electronic states", "method": {"name": "r²SCAN, with Löwdin's projections of the states", "program": "our DFT code", "known_error": "In our tests on 61 crystals, our DFT code and VASP agreed within 0.05 eV on a centre and 1 point on a share nine times in ten, but another choice of orbitals often changes a share by 10 to 60% of itself, and typically moves a centre by 0.1 eV, or by 0.3 for an early metal's d and 0.7 for a metal's p."}, "notes": ["Our DFT code projects the states on free atoms' orbitals, made orthogonal by Löwdin's method, and our own script averages over energy, so counts and shares are approximate.", "A shell's centre is the mean energy of the middle 80% of its filled states, over all its element's atoms, and its marks are the means around their 10% and 90% points. Its count includes its share of the bonds, so a formally empty shell has one too.", "What a shell has below the lowest energy that is counted, as in the 2s bands of N, O and F, is left out, so its count can be short.", "Energies are from the valence-band top, and states are counted down to −12 eV, or −17 for Rb 4p. A shell may have gaps between its marks, so its centre is a mean and needn't be a level. Weight in a distant band can pull a mark far out, and the centre too.", "In reality the 5f states of Cm are much changed by spin–orbit coupling and by correlation, which are left out, so their figures are only a rough guide.", "The shares of the highest filled and the lowest empty state are means over any states that are degenerate with them. Those within 0.3 eV can differ, since a flatter band nearby can outweigh that state.", "The rest of the states lies in shells that aren't named, such as most elements' outer s, or in no orbital, as between the atoms. Most metals' empty p shells aren't projected on, so their neighbours' counts and shares take in part of that weight.", "The d shell of Cm is wide enough to take in part of the neighbours' states, so its weight in the filled states can be too high.", "These states are calculated without spin–orbit coupling, which would split Rb 4p.", "The remaining notes are on the crystal's structure and ground state.", "Nearly all the compounds of Cm from which the hull is built are copies of like elements' compounds, so a missing competing phase is likelier than usual.", "In a wide-gap oxide of Ti, V, Nb, Ta, Mo or W, the gap in r²SCAN is typically 0 to 15% below the measured edge of absorption, by our tests.", "With spin–orbit coupling a gap in r²SCAN is usually too narrow, so it needn't be nearer the real one than the gap without.", "r²SCAN can choose the wrong magnetic order, or give one to a crystal that really has none."], "structure": {"cell": {"a": 6.078, "c": 7.886}, "sites": [["Rb", "1a", 0, 0, 0], ["Rb", "2d", "1/3", "2/3", 0.3042], ["Cm", "1b", 0, 0, 0.5], ["V", "2d", "1/3", "2/3", 0.751], ["O", "2d", "1/3", "2/3", 0.9599], ["O", "6i", 0.1782, 0.8218, 0.6755]], "relaxed_in": "r²SCAN", "starting_structure": "a guess, made by putting other elements into another crystal's structure, with its cell estimated from like compounds, by learned potentials and a fit to DFT's volumes"}, "values": {"filled_shells": {"Rb 4p": {"electrons_per_atom": 6.0, "centre_eV": -9.54, "lower_mark_eV": -9.7, "upper_mark_eV": -9.4}, "Cm 6d": {"electrons_per_atom": 1.2, "centre_eV": -3.23, "lower_mark_eV": -5.4, "upper_mark_eV": -1.6}, "Cm 5f": {"electrons_per_atom": 7.1, "centre_eV": -0.67, "lower_mark_eV": -2.3, "upper_mark_eV": -0.1}, "V 3d": {"electrons_per_atom": 3.0, "centre_eV": -3.49, "lower_mark_eV": -4.1, "upper_mark_eV": -2.7}, "O 2p": {"electrons_per_atom": 4.9, "centre_eV": -2.44, "lower_mark_eV": -3.8, "upper_mark_eV": -1.0}}, "shares_within_0.3_eV_of_the_valence_band_top_percent": {"Cm 5f": 71, "O 2p": 24, "V 3d": 3, "the rest": 2}, "shares_within_0.3_eV_of_the_conduction_band_bottom_percent": {"V 3d": 64, "O 2p": 18, "Cm 6d": 11, "Cm 5f": 2, "the rest": 4}, "shares_of_the_highest_filled_state_percent": {"Cm 5f": 64, "O 2p": 32, "V 3d": 2, "the rest": 2}, "shares_of_the_lowest_empty_state_percent": {"V 3d": 65, "Cm 6d": 16, "O 2p": 15, "the rest": 4}}, "ground_state": {"method": "r²SCAN", "program": "our DFT code", "energy_above_hull_meV_per_atom": 0, "magnetic_order": "antiferromagnetic"}, "notes_on_the_results": {"notes": ["The highest energy at which Rb 4p holds most of the states is −9.40 eV, and the next band begins 5.10 eV above that."]}, "run_times": {"this_property": ["Our DFT code, r²SCAN single point with density of states (28 atoms, 5×5×5 k-mesh, 11×11×11 k-mesh for the density of states, spin-polarised): 6.2 min on 16 vCPUs (Intel Xeon)."]}}